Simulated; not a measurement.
{"property": "how strain changes a point defect's energies", "host": "monoclinic HfO2", "formula": "HfO2", "defect": "Ca on a site of Hf paired with Nb on a site of Hf", "symbol": "Ca_Hf–Nb_Hf", "method": "Plane-wave PAW DFT, in a supercell of 144 sites with one k-point away from Γ, Gaussian smearing of 0.01 eV and no symmetry, at 0 K and without vibrations, dispersion or spin–orbit coupling. Each charge starts from its own lowest site, structure and spin, which a search of many sites, rebonded shapes and random moves had found in r²SCAN and HSE06, without strain and with an older build. HSE06 relaxed the atoms to 0.005 eV/Å without strain, and to 0.01 at each strain of the series. DD-r²SCAN and r²SCAN each moved the atoms again, without strain. Each method has its own lattice and elastic constants, and its cutoff's middle is 510 eV in HSE06, 570 eV in DD-r²SCAN and 570 eV in r²SCAN. DD-r²SCAN is a dielectric-dependent global hybrid on r²SCAN, whose 22.0% of exact exchange is the inverse of r²SCAN's optical permittivity. Each relaxed cell was searched for lower electronic states, with an open shell's net spin held. A strained one starts from the unstrained structure and magnetic order, so another form may come lower under strain. Dipoles come from the stress less the perfect supercell's, averaged over the defect's own symmetry. Charged formation energies have Kumagai and Oba's correction, with r²SCAN's static permittivity and its slope in the strain. Their dipoles take the band edge's own slope, in place of the program's estimated offset.", "known_error": "Against measurements, and as a share of their mean size, HSE06 missed the volumes of 12 dopants in Si, Ge, GaAs and diamond by 20% on average, the pressure shifts of 16 levels in Si, Ge, GaAs and InP by 19%, and the traceless dipoles of 6 defects in Si and diamond by 26%, with every clear sign right. Most of those levels' shifts are largely the band's own. No other host was checked, and so no oxide or nitride.", "definitions": "Strain and stress are positive in tension. The conventional cell's a lies along x and its b in the plane of x and y, and tensors are listed as xx, yy, zz, yz, xz and xy. The elastic dipole is minus the formation energy's slope in the strain, with the atoms' chemical potentials fixed. The relaxation volume is that energy's slope in the pressure, where 1 Å³ is 6.24 meV/GPa. It's the crystal's change of volume at a fixed number of sites. An atom's listed neighbours are only its nearest, and may leave out bonds that are over about a tenth longer. A charged defect's values depend on where its electrons go, and have the Fermi level tied to the valence band's top unless they name the conduction band. Where a strain splits either edge, dipoles and slopes take its mean, while the series takes the highest valence state and the lowest conduction one. Under biaxial strain the crystal is a film on the named plane with a free face, and under uniaxial stress a bar along the named direction with free sides, both by linear elasticity. The values hold only for the printed form and its copies under the host's symmetry. Any form on an unlike site or along an unlike bond wasn't strained, though it can lie close in energy and have slopes of the other sign.", "notes": ["At the charge -3: In the search this pair lay above its separated parts at every Fermi level, so it isn't bound, and would last only while they can't move.", "By the search it can also take the charge +1, at which it wasn't strained.", "All the methods share a supercell and k-point that needn't have the host's symmetry. Where an unpaired electron has nearly equal orbitals to choose from, that can pick one or turn the dipole."], "host_crystal": {"space_group": "P2_1/c", "a_b_c_Å": {"HSE06": [5.127, 5.174, 5.302], "DD-r²SCAN": [5.102, 5.164, 5.274], "r²SCAN": [5.113, 5.182, 5.295]}, "β_in_HSE06_degrees": 99.6, "volume_per_atom_Å3": {"HSE06": 11.56, "DD-r²SCAN": 11.42, "r²SCAN": 11.53}, "bulk_modulus_GPa": {"HSE06": 209, "DD-r²SCAN": 202, "r²SCAN": 195}, "elastic_constants_in_HSE06_GPa": {"C11": 358, "C12": 180, "C13": 107, "C15": 45, "C22": 421, "C23": 174, "C25": -9, "C33": 305, "C35": 2, "C44": 97, "C46": -11, "C55": 101, "C66": 141}, "band_gap_eV": {"HSE06": 5.72, "DD-r²SCAN": 6.59, "r²SCAN": 4.59}, "gap_under_pressure_meV_per_GPa": {"HSE06": 0.4, "DD-r²SCAN": 7.8, "r²SCAN": 5.4}, "dipole_to_add_per_unit_charge_for_the_conduction_band_in_HSE06_eV": [0.9, 1.7, -2.1, 0.0, -2.7, 0.0]}, "states": [{"charge": -1, "net_spin_μB": 0, "structure_in_HSE06": {"point_group_within_0.1_Å": "1", "in_words": "One Ca has 7 O at 2.19 to 2.40 Å, and lies on a site of Hf, which in the perfect crystal has 7 neighbours at a mean 2.15 Å. One Nb has 3 O at 1.86 to 1.94 Å and 4 O at 2.14 to 2.28 Å, and lies on a site of Hf, which in the perfect crystal has 7 neighbours at a mean 2.15 Å.", "nearest_atoms_Å": ["Ca -1.20 0.20 -1.10", "Nb 1.19 -0.20 1.10", "O -0.30 0.90 0.99", "O 0.70 -0.83 -0.65", "O 0.09 -1.63 1.80", "O 1.93 1.26 2.48", "O 0.00 1.89 -1.83", "O 2.35 -1.19 2.71", "O 2.91 -1.26 0.18", "O -1.94 -1.31 -2.60", "O 2.35 1.36 -0.09", "O -2.82 1.44 0.01", "O -2.39 -1.38 0.16", "O -2.41 1.37 -2.81"]}, "Bader_charges_and_volumes_in_HSE06": "Ca +1.59 e and 10.5 Å³; Nb +2.92 e and 9.0 Å³; the perfect host's Hf +2.77 e and 9.8 Å³; the perfect host's O -1.39 e and 12.5 Å³", "elastic_dipole_eV": {"HSE06": [9.1, 4.6, 1.6, -0.9, 0.0, 1.1], "DD-r²SCAN": [9.6, 4.7, 2.4, -0.9, 0.0, 1.0], "r²SCAN": [9.6, 5.1, 2.4, -0.9, 0.1, 1.0]}, "relaxation_volume_Å3": {"HSE06": 3.8, "DD-r²SCAN": 4.4, "r²SCAN": 4.5}, "relaxation_volume_with_the_Fermi_level_at_the_conduction_band_Å3": {"HSE06": 3.7, "DD-r²SCAN": 3.2, "r²SCAN": 3.7}, "slopes_of_the_formation_energy": {"meV_per_%_of_biaxial_strain": {"(0 0 1)": {"HSE06": -122, "DD-r²SCAN": -121, "r²SCAN": -123}}, "meV_per_%_of_strain_under_uniaxial_stress": {"[1 0 0]": {"HSE06": -71, "DD-r²SCAN": -76, "r²SCAN": -73}}}}, {"charge": -2, "net_spin_μB": 1, "structure_in_HSE06": {"point_group_within_0.04_Å": "1", "in_words": "One Ca has 7 O at 2.20 to 2.42 Å, and lies on a site of Hf, which in the perfect crystal has 7 neighbours at a mean 2.15 Å. One Nb has 3 O at 1.95 to 2.03 Å and 4 O at 2.19 to 2.27 Å, and lies on a site of Hf, which in the perfect crystal has 7 neighbours at a mean 2.15 Å. The largest moments, in μB, are 0.76 on Nb.", "nearest_atoms_Å": ["Ca -1.22 0.20 -1.07", "Nb 1.22 -0.20 1.07", "O 0.71 -0.81 -0.71", "O -0.42 0.92 0.99", "O 0.04 -1.67 1.84", "O 1.89 1.30 2.52", "O -0.02 1.89 -1.84", "O 2.35 -1.20 2.72", "O -1.96 -1.31 -2.60", "O 2.35 1.38 -0.10", "O 2.95 -1.31 0.12", "O -2.91 1.44 -0.01", "O -2.43 -1.39 0.16", "O -2.44 1.37 -2.81"]}, "Bader_charges_and_volumes_in_HSE06": "Ca +1.59 e and 10.5 Å³; Nb +2.55 e and 10.3 Å³", "elastic_dipole_eV": {"HSE06": [14.9, 7.3, 3.4, -0.5, -0.9, 1.2], "DD-r²SCAN": [16.3, 7.6, 5.6, -0.6, -1.1, 1.3], "r²SCAN": [15.5, 7.4, 5.0, -0.6, -1.0, 1.2]}, "relaxation_volume_Å3": {"HSE06": 6.7, "DD-r²SCAN": 8.3, "r²SCAN": 8.0}, "relaxation_volume_with_the_Fermi_level_at_the_conduction_band_Å3": {"HSE06": 6.5, "DD-r²SCAN": 5.8, "r²SCAN": 6.3}, "slopes_of_the_formation_energy": {"meV_per_%_of_biaxial_strain": {"(0 0 1)": {"HSE06": -194, "DD-r²SCAN": -189, "r²SCAN": -185}}, "meV_per_%_of_strain_under_uniaxial_stress": {"[1 0 0]": {"HSE06": -121, "DD-r²SCAN": -134, "r²SCAN": -127}}}}, {"charge": -3, "net_spin_μB": 2, "structure_in_HSE06": {"point_group_within_0.04_Å": "1", "in_words": "One Ca has 7 O at 2.18 to 2.44 Å, and lies on a site of Hf, which in the perfect crystal has 7 neighbours at a mean 2.15 Å. One Nb has 7 O at 2.04 to 2.29 Å, and lies on a site of Hf, which in the perfect crystal has 7 neighbours at a mean 2.15 Å. The largest moments, in μB, are 1.46 on Nb.", "nearest_atoms_Å": ["Ca -1.25 0.19 -1.06", "Nb 1.24 -0.19 1.06", "O 0.61 -0.91 -0.74", "O -0.47 0.95 0.96", "O -0.01 -1.73 1.84", "O -0.05 1.87 -1.86", "O 1.87 1.35 2.58", "O 2.33 1.41 -0.12", "O 2.37 -1.24 2.74", "O -2.00 -1.32 -2.61", "O 2.96 -1.34 0.07", "O -2.48 -1.41 0.16", "O -2.97 1.43 -0.02", "O -2.48 1.36 -2.82"]}, "Bader_charges_and_volumes_in_HSE06": "Ca +1.59 e and 10.4 Å³; Nb +2.13 e and 12.0 Å³", "elastic_dipole_eV": {"HSE06": [23.0, 12.4, 8.0, 0.7, -1.4, 2.3], "DD-r²SCAN": [25.5, 13.2, 11.9, 0.7, -1.8, 2.5], "r²SCAN": [23.5, 12.0, 10.4, 0.6, -1.8, 2.3]}, "relaxation_volume_Å3": {"HSE06": 11.4, "DD-r²SCAN": 14.4, "r²SCAN": 13.5}, "relaxation_volume_with_the_Fermi_level_at_the_conduction_band_Å3": {"HSE06": 11.2, "DD-r²SCAN": 10.6, "r²SCAN": 10.9}, "slopes_of_the_formation_energy": {"meV_per_%_of_biaxial_strain": {"(0 0 1)": {"HSE06": -285, "DD-r²SCAN": -279, "r²SCAN": -262}}, "meV_per_%_of_strain_under_uniaxial_stress": {"[1 0 0]": {"HSE06": -179, "DD-r²SCAN": -203, "r²SCAN": -188}}}}], "levels": [{"transition": "(-1/-2)", "above_the_valence_band_eV": {"HSE06": 4.28, "DD-r²SCAN": 4.68, "r²SCAN": 3.63}, "growth_of_its_distance_from_the_valence_band_meV_per_GPa": {"HSE06": 18, "DD-r²SCAN": 24, "r²SCAN": 22}, "growth_of_its_distance_from_the_conduction_band_meV_per_GPa": {"HSE06": -17, "DD-r²SCAN": -17, "r²SCAN": -16}}, {"transition": "(-2/-3)", "above_the_valence_band_eV": {"HSE06": 5.05, "DD-r²SCAN": 5.48, "r²SCAN": 4.27}, "growth_of_its_distance_from_the_valence_band_meV_per_GPa": {"HSE06": 30, "DD-r²SCAN": 38, "r²SCAN": 34}, "growth_of_its_distance_from_the_conduction_band_meV_per_GPa": {"HSE06": -29, "DD-r²SCAN": -30, "r²SCAN": -29}}], "agreement_of_the_methods": "Each of the defect's volumes and slopes has 3 methods. Of the 16 that aren't close to zero, they agree on every sign, and their range is a median 10% of the largest size. They agree on the order of the charges' volumes.", "series_in_HSE06": {"hydrostatic_pressure": {"volume_change_%": [-1.5, 0.0, 1.5], "pressure_GPa": [3.05, 0.0, -3.16], "band_gap_eV": [5.732, 5.718, 5.723], "charge_-1": {"change_in_formation_energy_meV": [78, 0, -74], "mean_distance_from_Ca_to_its_7_nearest_O_Å": [2.288, 2.302, 2.317], "mean_distance_from_Nb_to_its_3_nearest_O_Å": [1.907, 1.908, 1.909]}, "charge_-2": {"change_in_formation_energy_meV": [144, 0, -122], "mean_distance_from_Ca_to_its_7_nearest_O_Å": [2.291, 2.304, 2.318], "mean_distance_from_Nb_to_its_3_nearest_O_Å": [1.985, 1.989, 1.994]}, "charge_-3": {"change_in_formation_energy_meV": [247, 0, -206], "mean_distance_from_Ca_to_its_7_nearest_O_Å": [2.291, 2.305, 2.32], "mean_distance_from_Nb_to_its_7_nearest_O_Å": [2.179, 2.19, 2.202]}, "(-1/-2)_above_the_valence_band_eV": [4.344, 4.278, 4.23], "(-2/-3)_above_the_valence_band_eV": [5.149, 5.045, 4.96]}, "biaxial_strain_on_(0 0 1)": {"strain_%": [-2.0, -1.0, 0.0, 1.0, 2.0], "stress_GPa": [-8.91, -4.41, 0.0, 4.24, 8.28], "volume_change_per_unit_strain": 1.08, "band_gap_eV": [5.882, 5.782, 5.718, 5.67, 5.63], "rise_of_the_valence_top_beyond_its_mean_slope_meV": [-37, -8, 0, -7, -28], "charge_-1": {"change_in_formation_energy_meV": [242, 122, 0, -124, -250], "mean_distance_from_Ca_to_its_7_nearest_O_Å": [2.279, 2.29, 2.302, 2.314, 2.327], "mean_distance_from_Nb_to_its_3_nearest_O_Å": [1.906, 1.907, 1.908, 1.909, 1.91]}, "charge_-2": {"change_in_formation_energy_meV": [418, 202, 0, -188, -365], "mean_distance_from_Ca_to_its_7_nearest_O_Å": [2.281, 2.292, 2.304, 2.316, 2.329], "mean_distance_from_Nb_to_its_3_nearest_O_Å": [1.975, 1.982, 1.989, 1.995, 2.001]}, "charge_-3": {"change_in_formation_energy_meV": [618, 293, 0, -274, -530], "mean_distance_from_Ca_to_its_7_nearest_O_Å": [2.284, 2.294, 2.305, 2.317, 2.33], "mean_distance_from_Nb_to_its_7_nearest_O_Å": [2.169, 2.179, 2.19, 2.201, 2.212]}, "(-1/-2)_above_the_valence_band_eV": [4.453, 4.358, 4.278, 4.213, 4.162], "(-2/-3)_above_the_valence_band_eV": [5.245, 5.137, 5.045, 4.959, 4.88]}, "uniaxial_stress_along_[1 0 0]": {"strain_%": [-1.0, 0.0, 1.0], "stress_GPa": [-2.48, 0.0, 2.59], "volume_change_per_unit_strain": 0.49, "band_gap_eV": [5.737, 5.718, 5.7], "charge_-1": {"change_in_formation_energy_meV": [69, 0, -74], "mean_distance_from_Ca_to_its_7_nearest_O_Å": [2.299, 2.302, 2.306], "mean_distance_from_Nb_to_its_3_nearest_O_Å": [1.909, 1.908, 1.907]}, "charge_-2": {"change_in_formation_energy_meV": [121, 0, -124], "mean_distance_from_Ca_to_its_7_nearest_O_Å": [2.301, 2.304, 2.308], "mean_distance_from_Nb_to_its_3_nearest_O_Å": [1.987, 1.989, 1.99]}, "charge_-3": {"change_in_formation_energy_meV": [180, 0, -181], "mean_distance_from_Ca_to_its_7_nearest_O_Å": [2.302, 2.305, 2.309], "mean_distance_from_Nb_to_its_7_nearest_O_Å": [2.188, 2.19, 2.193]}, "(-1/-2)_above_the_valence_band_eV": [4.329, 4.278, 4.227], "(-2/-3)_above_the_valence_band_eV": [5.104, 5.045, 4.988]}}, "run_times": ["HSE06 relaxation and search for lower states of the perfect supercell, in the DFT code (144 atoms): 42 s on one H200.", "HSE06 relaxation and search for lower states, in the DFT code, 3 runs (144 atoms): 40 to 57 s each on one H100.", "HSE06 relaxations and searches for lower states under strain of the perfect supercell, in the DFT code, 2 runs (144 atoms): 76 to 92 s each on one H200.", "HSE06 relaxations and searches for lower states under strain of the perfect supercell, in the DFT code (144 atoms): 138 s on one H100.", "HSE06 relaxations and searches for lower states under strain, in the DFT code, 3 runs (144 atoms): 271 to 455 s each on one H100.", "DD-r²SCAN relaxation and search for lower states of the perfect supercell, in the DFT code (144 atoms): 56 s on one H200.", "DD-r²SCAN relaxation and search for lower states, in the DFT code, 3 runs (144 atoms): 54 to 89 s each on one H100.", "r²SCAN relaxation and search for lower states of the perfect supercell, in the DFT code (144 atoms): 178 s on 16 vCPUs (AMD EPYC).", "r²SCAN relaxation and search for lower states, in the DFT code, 3 runs (144 atoms): 273 to 612 s each on 16 vCPUs (AMD EPYC 9755, Intel Xeon 6975P-C, Intel Xeon Platinum 8488C)."]}